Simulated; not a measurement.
{"series": "Selective deposition: Ru(cymene)(chd) [(1,3-cyclohexadiene)(p-cymene)ruthenium] on a layer of SiMe₃(NMe₂) [(dimethylamino)trimethylsilane] on each surface", "what_changes": "the surface", "about": "These values are gathered from the members' own records, and the series may have further members that aren't given here. A pair of members is compared in the methods that have both. The methods disagree on it if two put it in opposite orders, each by more than any stated margin, and it's otherwise too close to tell if one is within that margin. Signs are counted likewise. A percentage is null where the mean size is within the margin. Agreement between methods doesn't show that they're right.", "quantities": [{"quantity": "the whole precursor's adsorption energy on the full layer, in eV", "methods_and_checks": ["Plane-wave PAW DFT on slabs in the DFT code. Learned potentials proposed the structures, r²SCAN+rVV10 converged them, and any other method is a single point on those. Energies have no zero-point terms. Each member has the fastest of its searched reactions, by transition-state theory at 250 °C and 10 Pa, so the sort can change along the series. A product can fall back until its by-product leaves, or until a further step uses it up, which is assumed to take a second. An H atom that splits off an arriving molecule on a metal is assumed not to return. The layer is one packing in a small periodic cell, on an ideal slab, and a missing molecule repeats in every cell. A real layer has a range of gaps, and boundaries and dirt, and can spread aside to make room. A co-reactant can also change it, as by hydrolysing a silane's remaining ligands. So these numbers don't say whether a real film grows. No barrier in a layer has been checked against a measurement. Forty cases on layers were searched again, from another seed and with twice the effort. In r²SCAN+rVV10, 76 bound states moved by 0.06 eV on average (5% of the binding), and three were lower by 0.2 to 0.9 eV. 126 reactions' tops moved by 0.15 eV (13% of their mean distance from the gas's level): 12 were lower by 0.2 to 1.3 eV, and 14 higher by 0.2 to 1.0. So the fastest rate at 250 °C moved over a hundredfold on 17 of 75 faces. Both searches share their potentials and their rules for sites, and can miss the same path. These are calculated steps on ideal slabs, and no forecast of whether or where a film grows, even where the methods agree. A rule that we built on such steps called 22 of 50 published cases of selective deposition rightly (44%), where always saying “no selectivity” gets 25."], "members": [{"member": "amorphous SiO₂ with 4.1 OH per nm²", "r²SCAN+rVV10": -0.68, "rev-vdW-DF2": -0.58, "optB88-vdW": -0.99, "HSE06-D3(BJ)": -0.73, "ωB97M-V": -0.87}, {"member": "bare Ru(0001)", "r²SCAN+rVV10": -0.58, "rev-vdW-DF2": -0.51, "optB88-vdW": -0.76}, {"member": "methylated amorphous SiO₂ (a model of SiOCH), with 2.8 Si–CH₃ and 1.4 OH per nm²", "r²SCAN+rVV10": -0.81, "rev-vdW-DF2": -0.73, "optB88-vdW": -1.12, "HSE06-D3(BJ)": -0.9, "ωB97M-V": -0.95}], "agreement": {"margin": 0.1, "all methods": {"on_each_member's_sign": {"agree": 3, "disagree": 0}, "on_each_pair's_order": {"agree": 1, "disagree": 0, "too_close_to_tell": 2}}, "rev-vdW-DF2 against r²SCAN+rVV10": {"on_each_member's_sign": {"agree": 3, "disagree": 0}, "on_each_pair's_order": {"agree": 2, "disagree": 0, "too_close_to_tell": 1}, "mean_difference": 0.0833, "mean_absolute_difference_as_percent_of_the_mean_size": 12.1, "mean_absolute_difference_in_changes_between_members_as_percent_of_their_mean_size": 13.0}, "optB88-vdW against r²SCAN+rVV10": {"on_each_member's_sign": {"agree": 3, "disagree": 0}, "on_each_pair's_order": {"agree": 2, "disagree": 0, "too_close_to_tell": 1}, "mean_difference": -0.267, "mean_absolute_difference_as_percent_of_the_mean_size": 38.6, "mean_absolute_difference_in_changes_between_members_as_percent_of_their_mean_size": 56.5}, "HSE06-D3(BJ) against r²SCAN+rVV10": {"on_each_member's_sign": {"agree": 2, "disagree": 0}, "on_each_pair's_order": {"agree": 1, "disagree": 0}, "mean_difference": -0.07, "mean_absolute_difference_as_percent_of_the_mean_size": 9.4, "mean_absolute_difference_in_changes_between_members_as_percent_of_their_mean_size": 30.8}, "ωB97M-V against r²SCAN+rVV10": {"on_each_member's_sign": {"agree": 2, "disagree": 0}, "on_each_pair's_order": {"agree": 0, "disagree": 0, "too_close_to_tell": 1}, "mean_difference": -0.165, "mean_absolute_difference_as_percent_of_the_mean_size": 22.1, "mean_absolute_difference_in_changes_between_members_as_percent_of_their_mean_size": 38.5}}}, {"quantity": "the energy of the fastest reaction's top on the full layer, from the reactants, in eV", "methods_and_checks": ["Plane-wave PAW DFT on slabs in the DFT code. Learned potentials proposed the structures, r²SCAN+rVV10 converged them, and any other method is a single point on those. Energies have no zero-point terms. Each member has the fastest of its searched reactions, by transition-state theory at 250 °C and 10 Pa, so the sort can change along the series. A product can fall back until its by-product leaves, or until a further step uses it up, which is assumed to take a second. An H atom that splits off an arriving molecule on a metal is assumed not to return. The layer is one packing in a small periodic cell, on an ideal slab, and a missing molecule repeats in every cell. A real layer has a range of gaps, and boundaries and dirt, and can spread aside to make room. A co-reactant can also change it, as by hydrolysing a silane's remaining ligands. So these numbers don't say whether a real film grows. No barrier in a layer has been checked against a measurement. Forty cases on layers were searched again, from another seed and with twice the effort. In r²SCAN+rVV10, 76 bound states moved by 0.06 eV on average (5% of the binding), and three were lower by 0.2 to 0.9 eV. 126 reactions' tops moved by 0.15 eV (13% of their mean distance from the gas's level): 12 were lower by 0.2 to 1.3 eV, and 14 higher by 0.2 to 1.0. So the fastest rate at 250 °C moved over a hundredfold on 17 of 75 faces. Both searches share their potentials and their rules for sites, and can miss the same path. These are calculated steps on ideal slabs, and no forecast of whether or where a film grows, even where the methods agree. A rule that we built on such steps called 22 of 50 published cases of selective deposition rightly (44%), where always saying “no selectivity” gets 25."], "members": [{"member": "amorphous SiO₂ with 4.1 OH per nm²", "note": "O–H* + Ru(cymene)(chd) → O–Ru(cymene)(chd·H)*.", "r²SCAN+rVV10": 2.34, "rev-vdW-DF2": 2.5, "optB88-vdW": 1.94, "HSE06-D3(BJ)": 2.55, "ωB97M-V": 2.42}, {"member": "methylated amorphous SiO₂ (a model of SiOCH), with 2.8 Si–CH₃ and 1.4 OH per nm²", "note": "O–H* + Ru(cymene)(chd) → O–Ru(cymene)(chd·H)*. Its top is a constrained structure, and no saddle.", "r²SCAN+rVV10": 0.86, "rev-vdW-DF2": 0.95, "optB88-vdW": 0.46, "HSE06-D3(BJ)": 0.91, "ωB97M-V": 0.82}], "agreement": {"margin": 0.1, "all methods": {"on_each_member's_sign": {"agree": 2, "disagree": 0}, "on_each_pair's_order": {"agree": 1, "disagree": 0}}, "rev-vdW-DF2 against r²SCAN+rVV10": {"on_each_member's_sign": {"agree": 2, "disagree": 0}, "on_each_pair's_order": {"agree": 1, "disagree": 0}, "mean_difference": 0.125, "mean_absolute_difference_as_percent_of_the_mean_size": 7.8, "mean_absolute_difference_in_changes_between_members_as_percent_of_their_mean_size": 4.7}, "optB88-vdW against r²SCAN+rVV10": {"on_each_member's_sign": {"agree": 2, "disagree": 0}, "on_each_pair's_order": {"agree": 1, "disagree": 0}, "mean_difference": -0.4, "mean_absolute_difference_as_percent_of_the_mean_size": 25.0, "mean_absolute_difference_in_changes_between_members_as_percent_of_their_mean_size": 0.0}, "HSE06-D3(BJ) against r²SCAN+rVV10": {"on_each_member's_sign": {"agree": 2, "disagree": 0}, "on_each_pair's_order": {"agree": 1, "disagree": 0}, "mean_difference": 0.13, "mean_absolute_difference_as_percent_of_the_mean_size": 8.1, "mean_absolute_difference_in_changes_between_members_as_percent_of_their_mean_size": 10.8}, "ωB97M-V against r²SCAN+rVV10": {"on_each_member's_sign": {"agree": 2, "disagree": 0}, "on_each_pair's_order": {"agree": 1, "disagree": 0}, "mean_difference": 0.02, "mean_absolute_difference_as_percent_of_the_mean_size": 3.8, "mean_absolute_difference_in_changes_between_members_as_percent_of_their_mean_size": 8.1}}}, {"quantity": "the whole precursor's adsorption energy on the layer with one molecule missing, in eV", "methods_and_checks": ["Plane-wave PAW DFT on slabs in the DFT code. Learned potentials proposed the structures, r²SCAN+rVV10 converged them, and any other method is a single point on those. Energies have no zero-point terms. Each member has the fastest of its searched reactions, by transition-state theory at 250 °C and 10 Pa, so the sort can change along the series. A product can fall back until its by-product leaves, or until a further step uses it up, which is assumed to take a second. An H atom that splits off an arriving molecule on a metal is assumed not to return. The layer is one packing in a small periodic cell, on an ideal slab, and a missing molecule repeats in every cell. A real layer has a range of gaps, and boundaries and dirt, and can spread aside to make room. A co-reactant can also change it, as by hydrolysing a silane's remaining ligands. So these numbers don't say whether a real film grows. No barrier in a layer has been checked against a measurement. Forty cases on layers were searched again, from another seed and with twice the effort. In r²SCAN+rVV10, 76 bound states moved by 0.06 eV on average (5% of the binding), and three were lower by 0.2 to 0.9 eV. 126 reactions' tops moved by 0.15 eV (13% of their mean distance from the gas's level): 12 were lower by 0.2 to 1.3 eV, and 14 higher by 0.2 to 1.0. So the fastest rate at 250 °C moved over a hundredfold on 17 of 75 faces. Both searches share their potentials and their rules for sites, and can miss the same path. These are calculated steps on ideal slabs, and no forecast of whether or where a film grows, even where the methods agree. A rule that we built on such steps called 22 of 50 published cases of selective deposition rightly (44%), where always saying “no selectivity” gets 25."], "members": [{"member": "amorphous SiO₂ with 4.1 OH per nm²", "r²SCAN+rVV10": -0.9, "rev-vdW-DF2": -0.79, "optB88-vdW": -1.2, "HSE06-D3(BJ)": -0.96, "ωB97M-V": -1.06}, {"member": "bare Ru(0001)", "r²SCAN+rVV10": -2.11, "rev-vdW-DF2": -1.56, "optB88-vdW": -1.74}], "agreement": {"margin": 0.1, "all methods": {"on_each_member's_sign": {"agree": 2, "disagree": 0}, "on_each_pair's_order": {"agree": 1, "disagree": 0}}, "rev-vdW-DF2 against r²SCAN+rVV10": {"on_each_member's_sign": {"agree": 2, "disagree": 0}, "on_each_pair's_order": {"agree": 1, "disagree": 0}, "mean_difference": 0.33, "mean_absolute_difference_as_percent_of_the_mean_size": 21.9, "mean_absolute_difference_in_changes_between_members_as_percent_of_their_mean_size": 36.4}, "optB88-vdW against r²SCAN+rVV10": {"on_each_member's_sign": {"agree": 2, "disagree": 0}, "on_each_pair's_order": {"agree": 1, "disagree": 0}, "mean_difference": 0.035, "mean_absolute_difference_as_percent_of_the_mean_size": 22.3, "mean_absolute_difference_in_changes_between_members_as_percent_of_their_mean_size": 55.4}}}, {"quantity": "the energy of the fastest reaction's top on the layer with one molecule missing, from the reactants, in eV", "methods_and_checks": ["Plane-wave PAW DFT on slabs in the DFT code. Learned potentials proposed the structures, r²SCAN+rVV10 converged them, and any other method is a single point on those. Energies have no zero-point terms. Each member has the fastest of its searched reactions, by transition-state theory at 250 °C and 10 Pa, so the sort can change along the series. A product can fall back until its by-product leaves, or until a further step uses it up, which is assumed to take a second. An H atom that splits off an arriving molecule on a metal is assumed not to return. The layer is one packing in a small periodic cell, on an ideal slab, and a missing molecule repeats in every cell. A real layer has a range of gaps, and boundaries and dirt, and can spread aside to make room. A co-reactant can also change it, as by hydrolysing a silane's remaining ligands. So these numbers don't say whether a real film grows. No barrier in a layer has been checked against a measurement. Forty cases on layers were searched again, from another seed and with twice the effort. In r²SCAN+rVV10, 76 bound states moved by 0.06 eV on average (5% of the binding), and three were lower by 0.2 to 0.9 eV. 126 reactions' tops moved by 0.15 eV (13% of their mean distance from the gas's level): 12 were lower by 0.2 to 1.3 eV, and 14 higher by 0.2 to 1.0. So the fastest rate at 250 °C moved over a hundredfold on 17 of 75 faces. Both searches share their potentials and their rules for sites, and can miss the same path. These are calculated steps on ideal slabs, and no forecast of whether or where a film grows, even where the methods agree. A rule that we built on such steps called 22 of 50 published cases of selective deposition rightly (44%), where always saying “no selectivity” gets 25."], "members": [{"member": "amorphous SiO₂ with 4.1 OH per nm²", "note": "O–H* + Ru(cymene)(chd) → O–Ru(cymene)(chd·H)*.", "r²SCAN+rVV10": 0.31, "rev-vdW-DF2": 0.52, "optB88-vdW": -0.04, "HSE06-D3(BJ)": 0.39, "ωB97M-V": 0.06}, {"member": "bare Ru(0001)", "note": "Ru(cymene)(chd) → Ru(cymene)* + chd*.", "rev-vdW-DF2": -0.23, "optB88-vdW": -0.64}]}]}